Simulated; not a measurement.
{"series": "Reactions of NiCl2 in the gas: abstraction at Ni–Cl", "what_changes": "the other molecule", "about": "These values are gathered from the members' own records, and the series may have further members that aren't given here. A pair of members is compared in the methods that have both. The methods disagree on it if two put it in opposite orders, each by more than any stated margin, and it's otherwise too close to tell if one is within that margin. Signs are counted likewise. A percentage is null where the mean size is within the margin. Agreement between methods doesn't show that they're right.", "quantities": [{"quantity": "the reaction's enthalpy at 298 K, in kJ/mol", "methods_and_checks": ["Single points in def2-TZVPD in PySCF, on ωB97X-D3(BJ) structures (or in a few cases ωB97X-V's) that the learned potential OrbMol-v2 proposed, with harmonic thermal terms. Each is one reaction of free molecules in the gas, which was listed by rule, and the pair may react faster in another way. Against measurements on small molecules, ωB97M-V missed three of our five marks. Its reaction enthalpies are off by 7 kJ/mol on average (8%) in 27 cases with no transition metal, which passed, and by 20 (24%) in 14 with one, which missed. Its 16 rates of abstraction are off threefold on average, which passed. Its 12 other rates are off twentyfold, and their changes between like cases by 106%, which missed. The worst are its only two of transition metals: Ti(NMe2)4 with NH3 is ten million times too slow, for no known reason, and Fe(CO)4 with H2, which changes spin, 20,000 times too fast. Its 20 activation energies are off by 7 kJ/mol (42%), which missed. In that order CCSD(T), which lacks that Ti case, is off by 6%, 16%, elevenfold, eightfold and 21%. Four more cases have no calculated rate. Nearly all the rates are of silanes and germanes, and none is of Mo, W, Ru, Rh or Ir, nor of an exchange between centres, a silylation, an addition to an oxo or a transfer of O."], "members": [{"member": "NiCl2 + CH3 → NiCl + CH3Cl (NiCl2 as a triplet)", "note": "Its own record has doubts.", "ωB97M-V": -8.0, "PW6B95-D3(BJ)": -3.4, "PBE0-D3(BJ)": 9.2, "r²SCAN-D4": 66.5}, {"member": "NiCl2 + GeH3 → NiCl + GeH3Cl (NiCl2 as a triplet)", "note": "Its own record has doubts.", "ωB97M-V": -61.1, "PW6B95-D3(BJ)": -57.7, "PBE0-D3(BJ)": -45.1, "r²SCAN-D4": 0.5}, {"member": "NiCl2 + H → NiCl + HCl (NiCl2 as a triplet)", "note": "Its own record has doubts.", "ωB97M-V": -84.3, "PW6B95-D3(BJ)": -77.4, "PBE0-D3(BJ)": -62.8, "r²SCAN-D4": -24.6}, {"member": "NiCl2 + SiCl3 → NiCl + SiCl4 (NiCl2 as a triplet)", "ωB97M-V": -117.2, "PW6B95-D3(BJ)": -98.7, "PBE0-D3(BJ)": -86.4, "r²SCAN-D4": -41.7}, {"member": "NiCl2 + SiH3 → NiCl + SiH3Cl (NiCl2 as a triplet)", "ωB97M-V": -114.7, "PW6B95-D3(BJ)": -103.3, "PBE0-D3(BJ)": -87.0, "r²SCAN-D4": -42.0}], "agreement": {"margin": 4.0, "all methods": {"on_each_member's_sign": {"agree": 3, "disagree": 1, "too_close_to_tell": 1}, "on_each_pair's_order": {"agree": 9, "disagree": 0, "too_close_to_tell": 1}}, "PW6B95-D3(BJ) against ωB97M-V": {"on_each_member's_sign": {"agree": 4, "disagree": 0, "too_close_to_tell": 1}, "on_each_pair's_order": {"agree": 9, "disagree": 0, "too_close_to_tell": 1}, "mean_difference": 8.96, "mean_absolute_difference_as_percent_of_the_mean_size": 11.6, "mean_absolute_difference_in_changes_between_members_as_percent_of_their_mean_size": 13.6}, "PBE0-D3(BJ) against ωB97M-V": {"on_each_member's_sign": {"agree": 4, "disagree": 1}, "on_each_pair's_order": {"agree": 9, "disagree": 0, "too_close_to_tell": 1}, "mean_difference": 22.6, "mean_absolute_difference_as_percent_of_the_mean_size": 29.4, "mean_absolute_difference_in_changes_between_members_as_percent_of_their_mean_size": 14.7}, "r²SCAN-D4 against ωB97M-V": {"on_each_member's_sign": {"agree": 3, "disagree": 1, "too_close_to_tell": 1}, "on_each_pair's_order": {"agree": 9, "disagree": 0, "too_close_to_tell": 1}, "mean_difference": 68.8, "mean_absolute_difference_as_percent_of_the_mean_size": 89.3, "mean_absolute_difference_in_changes_between_members_as_percent_of_their_mean_size": 16.4}}}, {"quantity": "the enthalpy of the fastest path's highest saddle over the free reactants at 298 K, in kJ/mol", "methods_and_checks": ["Single points in def2-TZVPD in PySCF, on ωB97X-D3(BJ) structures (or in a few cases ωB97X-V's) that the learned potential OrbMol-v2 proposed, with harmonic thermal terms. Each is one reaction of free molecules in the gas, which was listed by rule, and the pair may react faster in another way. Against measurements on small molecules, ωB97M-V missed three of our five marks. Its reaction enthalpies are off by 7 kJ/mol on average (8%) in 27 cases with no transition metal, which passed, and by 20 (24%) in 14 with one, which missed. Its 16 rates of abstraction are off threefold on average, which passed. Its 12 other rates are off twentyfold, and their changes between like cases by 106%, which missed. The worst are its only two of transition metals: Ti(NMe2)4 with NH3 is ten million times too slow, for no known reason, and Fe(CO)4 with H2, which changes spin, 20,000 times too fast. Its 20 activation energies are off by 7 kJ/mol (42%), which missed. In that order CCSD(T), which lacks that Ti case, is off by 6%, 16%, elevenfold, eightfold and 21%. Four more cases have no calculated rate. Nearly all the rates are of silanes and germanes, and none is of Mo, W, Ru, Rh or Ir, nor of an exchange between centres, a silylation, an addition to an oxo or a transfer of O."], "members": [{"member": "NiCl2 + CH3 → NiCl + CH3Cl (NiCl2 as a triplet)", "note": "Its own record has doubts.", "ωB97M-V": -34.7, "PW6B95-D3(BJ)": -40.7, "PBE0-D3(BJ)": -35.5, "r²SCAN-D4": -32.9}, {"member": "NiCl2 + GeH3 → NiCl + GeH3Cl (NiCl2 as a triplet)", "note": "Its own record has doubts.", "ωB97M-V": -148.4, "PW6B95-D3(BJ)": -155.5, "PBE0-D3(BJ)": -150.9, "r²SCAN-D4": -156.3}, {"member": "NiCl2 + H → NiCl + HCl (NiCl2 as a triplet)", "note": "Its own record has doubts.", "ωB97M-V": -135.6, "PW6B95-D3(BJ)": -137.0, "PBE0-D3(BJ)": -134.8, "r²SCAN-D4": -162.0}], "agreement": {"margin": 4.0, "all methods": {"on_each_member's_sign": {"agree": 3, "disagree": 0}, "on_each_pair's_order": {"agree": 2, "disagree": 1}}, "PW6B95-D3(BJ) against ωB97M-V": {"on_each_member's_sign": {"agree": 3, "disagree": 0}, "on_each_pair's_order": {"agree": 3, "disagree": 0}, "mean_difference": -4.83, "mean_absolute_difference_as_percent_of_the_mean_size": 4.5, "mean_absolute_difference_in_changes_between_members_as_percent_of_their_mean_size": 5.0}, "PBE0-D3(BJ) against ωB97M-V": {"on_each_member's_sign": {"agree": 3, "disagree": 0}, "on_each_pair's_order": {"agree": 3, "disagree": 0}, "mean_difference": -0.833, "mean_absolute_difference_as_percent_of_the_mean_size": 1.3, "mean_absolute_difference_in_changes_between_members_as_percent_of_their_mean_size": 2.9}, "r²SCAN-D4 against ωB97M-V": {"on_each_member's_sign": {"agree": 3, "disagree": 0}, "on_each_pair's_order": {"agree": 2, "disagree": 1}, "mean_difference": -10.8, "mean_absolute_difference_as_percent_of_the_mean_size": 11.3, "mean_absolute_difference_in_changes_between_members_as_percent_of_their_mean_size": 24.8}}}]}